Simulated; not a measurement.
{"material": "F-43m AlP(100) on P4/nmm CaHCl(001)", "family": "junctions of semiconductors and insulators", "design": {"substrate": "CaHCl", "film": "AlP", "fit": 1}, "method": "One abrupt interface between two stoichiometric slabs in vacuum, at 0 K, with the film strained to the substrate. Indices are on the axes of each space group's standard setting. Each crystal was relaxed beforehand in r²SCAN+rVV10 in VASP. The learned potential PET-MAD ranked its faces and endings, and with D3 chose the arrangement, and but for magnetic metals and some other magnets set the film's thinning and inner displacements and each slab's far face, which DFT holds as they are. r²SCAN+rVV10 in our DFT code (PAW, 480 eV, dipole correction) relaxed up to 6 Å on each side of the interface, and the same atoms of each slab alone, for up to three pairs of endings. The values are those of the pair with the highest work of separation less the cost of its two cuts, which is the potential's less what the bare slabs gain in DFT. Band edges are those of the unstrained bulk crystals in HSE06, plus any spin–orbit shift from r²SCAN in VASP, lined up by the atoms' potentials in each slab's middle, and followed to the interface along any field there.", "check_against_measurements": {"summary": "The valence offsets were compared with published measurements on 103 pairs, whatever face was measured, and the conduction offsets on 40, many of them derived from measured gaps. They were 0.91 and 0.93 eV off (root mean square). Half of the valence offsets were within 0.38 eV, but 19 missed by over 1 eV, and the worst by 3.9 eV. Sorted afterwards, those with a face that is said to be made neutral by a partly filled plane, or with a warning of a field, did no better than predicting no change, and those with a gap of over 6 eV were about 1.2 eV off. The work and the dipole are unchecked. About a fifth of the library was added after this comparison: most of its magnets, ordered alloys and semimetals, every crystal of over 24 atoms, and those with Pr, Nd or a noble gas.", "properties": {"valence offset": {"bar": "missed, with a mean error in a change of 0.92 eV, against a bar of 0.35 and 1.76 for predicting no change", "least_change_taken_as_resolved": "0.95 eV"}, "conduction offset": {"bar": "missed, with a mean error in a change of 0.70 eV, against a bar of 0.35 and 1.42 for predicting no change", "least_change_taken_as_resolved": "0.95 eV"}}}, "known_limit": "Our DFT code often warns that a k-mesh, which is shifted off Γ, lacks the crystal's symmetry. For 107 bulk crystals with that warning, the HSE06 gaps were within 0.1 eV of VASP's. Its effect on the slabs is untested.", "warnings": ["Nothing tests how far the two crystals would react in time, or whether this interface could be grown. Other faces, endings or oxygen contents can give very different values."], "caution": "Some of these results are doubtful; see the notes after them.", "substrate": {"formula": "CaHCl", "space_group": "P4/nmm", "lattice_lengths_A": [3.808, 3.808, 6.808], "face": "(001)", "cells_in_the_ending": 1, "outer_planes_before_relaxing": "Cl, Ca at 1.1 Å, H₂ at 2.4 Å", "on_the_relaxed_bare_face": "each element's outermost atom lies at a depth of 0.0 Å for Cl, 1.1 Å for Ca and 2.5 Å for H", "hse06_gap_eV": 4.92, "r2scan_rvv10_gap_without_spin_orbit_coupling_eV": 4.17, "spin_orbit_coupling_included": false, "bare_ionisation_energy_eV": 7.12, "bare_electron_affinity_eV": 2.2}, "film": {"formula": "AlP", "space_group": "F-43m", "lattice_lengths_A": [5.464, 5.464, 5.464], "face": "(100)", "cells_in_the_ending": 2, "outer_planes_before_relaxing": "Al, P₂ at 1.4 Å, Al₂ at 2.7 Å", "on_the_relaxed_bare_face": "each element's outermost atom lies at a depth of 0.0 Å for Al and 0.1 Å for P", "note": "The lattice lengths are the unstrained crystal's, and the bare levels the strained film's.", "hse06_gap_eV": 2.27, "r2scan_rvv10_gap_without_spin_orbit_coupling_eV": 1.86, "spin_orbit_coupling_included": false, "bare_ionisation_energy_eV": 5.95, "bare_electron_affinity_eV": 3.69}, "fit": "2 cells of AlP(100) on 2 of CaHCl(001), with [001] along [110], in 29.0 Å² and 64 atoms; the film is strained by −1.4% and −1.4% in the plane and +1.4% along its normal", "values": {"valence_offset_eV": 2.09, "conduction_offset_eV": -0.57, "work_of_separation_J_per_m2": 0.57, "shortest_distance_across_A": 2.59, "interface_dipole_eV": 0.92, "alignment": "straddling (type I), with the lower conduction edge in AlP and the higher valence edge in AlP"}, "standard_errors": {}, "definitions": {"valence_offset_eV": "The film's valence edge less the substrate's.", "conduction_offset_eV": "The film's conduction edge less the substrate's.", "work_of_separation_J_per_m2": "The energy to part the interface into two relaxed slabs, with the film still strained.", "shortest_distance_across_A": "The shortest distance between an atom of the substrate and one of the film.", "interface_dipole_eV": "How far joining raises the film's levels against the substrate's, from where a common vacuum level puts them."}, "search": ["the learned potential PET-MAD, with D3's dispersion, relaxed 32 placings of 2 pairs of endings, and has a work of separation of 0.61 J/m² for this one", "CaHCl ends, before relaxing and in one cell of its face, in Cl, Ca at 1.1 Å, H₂ at 2.4 Å", "AlP(100) is made neutral by a partly filled outer plane, and ends, before relaxing and in 2 cells of its face, in Al, P₂ at 1.4 Å, Al₂ at 2.7 Å"], "other_endings": ["in the same DFT with AlP ending in P, Al₂ at 1.4 Å, P₂ at 2.7 Å, which ranks 0.71 J/m² behind: valence offset −0.54 eV, conduction offset −3.19 eV, dipole −0.31 eV and work of separation 0.16 J/m², with a bare ionisation energy of 7.35 eV for AlP and P–Ca nearest across (its joined cell's furthest atom, of Al, moved 0.46 Å; less sure, for states deep in a bare slab's gap)"], "bonding": "shortest distance across 2.59 Å (Al–Cl, the film's atom first); contacts within 1.17 times their covalent radii and 0.7 Å of both atoms' shortest: Al–Cl 6.9 per nm² at 2.59 Å", "structure": {"cell_A": [[3.808, 3.808, 0.0], [-3.808, 3.808, 0.0], [0.0, 0.0, 50.4]], "symbols": "Cl Ca H H Ca Cl Cl Ca H H Ca Cl Cl Ca H H Ca Cl Cl Ca H H Ca Cl Cl Ca H H Ca Cl Cl Ca H H Ca Cl Al P P Al Al P P Al Al P P Al Al P P Al Al P P Al Al P P Al Al P P Al", "substrate_atoms": 36, "positions_from_the_learned_potential_A": [[-1.9, 3.81, 6.51], [0.0, 1.91, 7.66], [-0.0, 0.0, 8.97], [1.9, 1.91, 8.96], [-1.91, 3.81, 10.28], [0.0, 1.9, 11.34], [-1.9, 3.81, 13.38], [0.0, 1.9, 14.44], [0.0, 0.0, 15.76], [-1.9, 5.71, 15.76], [-1.9, 3.81, 17.08], [0.0, 1.9, 18.14], [-1.9, 3.81, 20.19], [0.01, 1.9, 21.25], [-0.0, 7.61, 22.56], [1.9, 1.9, 22.53], [-1.9, 3.77, 23.89], [0.14, 1.9, 24.87], [1.91, 3.81, 6.51], [0.0, 5.71, 7.66], [-0.0, 3.81, 8.97], [-1.91, 1.91, 8.96], [1.9, 3.81, 10.28], [-0.0, 5.71, 11.34], [1.9, 3.81, 13.38], [-0.0, 5.71, 14.44], [0.0, 3.81, 15.76], [1.9, 5.71, 15.76], [1.9, 3.81, 17.08], [-0.0, 5.71, 18.14], [1.9, 3.81, 20.19], [-0.01, 5.71, 21.25], [0.0, 3.81, 22.56], [1.9, 5.71, 22.59], [1.9, 3.84, 23.89], [-0.13, 5.71, 24.87], [3.8, 3.81, 43.89], [1.63, 3.81, 43.88], [-1.64, 3.81, 43.88], [-1.91, 1.91, 42.45], [1.9, 1.91, 42.45], [-0.0, 5.73, 41.04], [-0.0, 1.89, 41.04], [-0.0, 0.0, 39.65], [-0.0, 3.81, 39.67], [1.9, 3.8, 38.28], [-1.9, 3.8, 38.28], [1.9, 5.71, 36.89], [-1.9, 5.71, 36.89], [-0.0, 5.71, 35.51], [-0.0, 1.9, 35.51], [-0.0, 7.61, 34.12], [-0.0, 3.8, 34.12], [1.9, 3.8, 32.74], [-1.9, 3.8, 32.74], [1.9, 5.71, 31.35], [-1.9, 5.71, 31.36], [-0.02, 5.71, 29.98], [0.02, 1.9, 29.98], [0.0, 7.61, 28.58], [0.0, 3.8, 28.58], [1.91, 4.07, 27.17], [-1.9, 3.54, 27.17], [1.9, 1.9, 26.81]], "relaxed_positions_A": [[-1.9, 3.81, 6.51], [0.0, 1.91, 7.66], [-0.0, 0.0, 8.97], [1.9, 1.91, 8.96], [-1.91, 3.81, 10.28], [0.0, 1.9, 11.34], [-1.9, 3.81, 13.38], [0.0, 1.9, 14.44], [0.0, 0.0, 15.76], [-1.9, 5.71, 15.76], [-1.9, 3.81, 17.08], [0.0, 1.9, 18.14], [-1.9, 3.81, 20.19], [0.01, 1.9, 21.25], [0.0, 7.62, 22.55], [1.9, 1.9, 22.52], [-1.9, 3.78, 23.88], [0.14, 1.9, 24.89], [1.91, 3.81, 6.51], [0.0, 5.71, 7.66], [-0.0, 3.81, 8.97], [-1.91, 1.91, 8.96], [1.9, 3.81, 10.28], [0.0, 5.71, 11.34], [1.9, 3.81, 13.38], [0.0, 5.71, 14.44], [0.0, 3.81, 15.76], [1.9, 5.71, 15.76], [1.9, 3.81, 17.08], [0.0, 5.71, 18.14], [1.9, 3.81, 20.19], [-0.01, 5.71, 21.25], [0.0, 3.81, 22.55], [1.9, 5.71, 22.59], [1.9, 3.84, 23.88], [-0.13, 5.71, 24.89], [3.8, 3.81, 43.94], [1.63, 3.81, 43.93], [-1.64, 3.81, 43.93], [-1.91, 1.91, 42.5], [1.9, 1.91, 42.5], [-0.0, 5.73, 41.09], [-0.0, 1.89, 41.09], [-0.0, 0.01, 39.7], [-0.0, 3.81, 39.72], [1.9, 3.81, 38.33], [-1.9, 3.81, 38.33], [1.9, 5.71, 36.94], [-1.9, 5.71, 36.94], [0.0, 5.71, 35.56], [0.0, 1.9, 35.56], [0.0, 7.61, 34.17], [0.0, 3.81, 34.17], [1.9, 3.81, 32.79], [-1.9, 3.81, 32.79], [1.9, 5.71, 31.39], [-1.9, 5.71, 31.41], [-0.01, 5.71, 30.01], [0.01, 1.9, 30.01], [-0.0, 7.61, 28.61], [-0.0, 3.81, 28.61], [1.9, 4.07, 27.2], [-1.9, 3.54, 27.2], [1.9, 1.9, 26.79]], "largest_force_eV_per_A": 0.059}, "notes_on_the_results": {"warnings": ["AlP's bare levels, and so the dipole, are those of its partly filled plane, and may be far from a real surface's. So may the line-up, where the crystals hardly bond.", "Alone, the slab of AlP has rearranged, moving an atom of Al by 1.2 Å, much as in the joined cell. Its bare levels are that slab's, and the work is measured against it."]}, "run_times": ["structure search with the learned potential PET-MAD and D3 (64 atoms): 197 s on 16 vCPUs (AMD EPYC).", "r²SCAN+rVV10 potentials and edges of a bulk crystal in our DFT code, 2 runs (2 to 6 atoms): 4 to 12 s each on 16 vCPUs (AMD EPYC).", "HSE06 band edges of a bulk crystal in our DFT code, 2 runs (2 to 6 atoms): 4 to 6 s each on 16 vCPUs (AMD EPYC).", "r²SCAN+rVV10 relaxation of a slab in our DFT code, 5 runs (28 to 64 atoms): 24 to 124 s each on 16 vCPUs (AMD EPYC, Intel Xeon).", "r²SCAN+rVV10 single point of a slab in our DFT code, 5 runs (28 to 64 atoms): 15 to 55 s each on 16 vCPUs (Intel Xeon)."]}